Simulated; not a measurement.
{"series": "Thermal ALD from Ni(PF3)4 and Al(CH3CH(CH2)CH3)3", "what_changes": "the film or its face", "about": "These values are gathered from the members' own records, and the series may have further members that aren't given here. A pair of members is compared in the methods that have both. The methods disagree on it if two put it in opposite orders, each by more than any stated margin, and it's otherwise too close to tell if one is within that margin. Signs are counted likewise. A percentage is null where the mean size is within the margin. Agreement between methods doesn't show that they're right.", "quantities": [{"quantity": "the width of the film's window of self-limited growth up to 400 °C, in K (25 for each temperature in it)", "methods_and_checks": ["Our own mean-field simulations of thermal ALD on one face of the film, every 25 °C from 50 to 650 °C, with rate constants from plane-wave DFT: rev-vdW-DF2's structures and vibrations, and each functional's single points. Doses are 10 Pa of the precursor for 2 s and 100 Pa of each co-reactant for 10 s. optB88-vdW is close kin to rev-vdW-DF2, and RPBE has no dispersion, which can give a molecule a false barrier to landing. The model has only the film's own surface and buries free carbon only where a quantity says so, so it can miss the decomposition that ends a real window. It assumes that by-products never return, so that an uphill cycle can run, that a dose of Si or B limits itself, and that just one layer of a compound film can react in a cycle, and mixes freely. It also assumes that H and a co-reactant's own species don't crowd the precursor's, though in DFT's layers they do. Many windows rest on that, so a note gives rev-vdW-DF2's value with shared crowding where it differs. Each cycle has its own list of steps, whose choice can change a carbon-bearing precursor's growth hundreds of times, and decide whether there is any. A full layer can jam, since a step's products need their whole size in it, which can give a false lack of growth. Growth can be very sensitive to those sizes: making one residue 7% smaller cut one cycle's a hundredfold, and giving fragments that differ only in H their own sizes, in place of one, moved some onsets by over 200 K, in several functionals alike. Growth counts as the film's where it's near its composition, the precursor doesn't go on depositing with its residues, and no one foreign solid stays favoured, with over one atom a nm² of its foreign elements on the face, through all the doses (in unlimited growth, the precursor's) of the last cycle, or of most of the last ones where they swing. One usually is after some dose, so a real film may be impure. Growth doesn't count as self-limited where a longer dose of the precursor, or of a co-reactant with Al or Zn, was found to raise the deposit steeply, to several layers. All four functionals put every checked deposition from a halide, a carbonyl or RuO4 too far uphill, by about half of its enthalpy's mean size, so a lack of growth, or etching, may be false even where they agree. This model missed our pass mark against published processes (70% of each outcome right, and temperatures within 50 K, better than guessing their median and 75% in order). So did an earlier version, whose cases guided its changes. It ran at its own doses, on flat faces, and is fitted to no case, but wasn't built blind to any. Growth counted, self-limited or not, at any temperature that the paper tried, unless one foreign solid stayed favoured. The figures are rev-vdW-DF2's. Its new cases are too few for a pass. Of 6 processes that grew the metal, it grew it in 3, but all of those are just old cases with one more dose. In 6 that grew an oxide or a nitride, it grew no metal, but nothing else either. For 7 precursors, its temperatures of decomposition were a mean 219 K from the published ones (42% of the absolute temperature; +162 K with its sign), or 120 K (23%; +40 K) if their carbon can become graphite, against 85 K for guessing their median. Many of the published ones are only upper bounds, and one is disputed. On the old cases, which are no test of the changes, it grew the metal in 19 of the 24 that did (RPBE in 4, and rev-vdW-DF2 in 2 if every adsorbate crowds every other), and wrongly in 3 of the 11 that didn't. It was off by 78 K (16%; +58 K) in 18 lowest reported temperatures of growth, against 47 K for guessing, and by 267 K (50%; +255 K) in 8 of decomposition, or 126 K (24%; +37 K) with graphite, against 86 K. Temperatures outside 50 to 650 °C count as those ends, and without graphite 9 of the 15 precursors didn't decompose below 650 °C. Most of the processes that grew the metal burn the ligands of Ru, Rh or Ir, and none confirms the model's growth from a chloride, or of a silicide or an aluminide. The model also missed our pass mark on published processes for Co, Cu, Ni, Pt, W and four nitrides, with no silicide or aluminide among them. They were listed beforehand, but the model was then changed after runs on closely related cycles, and a few weren't calculated. In rev-vdW-DF2 it grew the metal in 13 of 15 that did (7 if every adsorbate crowds every other, and 4 in RPBE), though two of those were only a Cu precursor's own decomposition. The count stayed at 13 until more of nitrogen's steps were added, which made it 14, but that came after these results had been seen, so the gain is no test. It grew the metal in just 2 of 12 more that had been set aside as poorer tests. It grew a conducting nitride in 2 of 10 that did, and only from 450 °C. Of 28 that gave an oxide, another nitride or nothing, it wrongly grew the conductor in 11 (4 with that crowding), and nothing in 14. With O₂ or O₃ as the only co-reactant, all 12 processes of Co, Cu, Ni and W really gave oxides, but it gave the metal in 7. It was off by a mean 122 K (23% of the absolute temperature; +89 K with its sign) in 11 lowest reported temperatures of growth, most of all on the nitrides, against 79 K for guessing their median. In 11 temperatures of decomposition, many only bounds and none on Cu or Ni, it was off by 264 K (51%; +264 K), or 135 K (26%; +84 K) with graphite, against 66 K. Those figures count as 650 °C the 2 that didn't grow below that, and the 7 that didn't decompose (1 with graphite)."], "members": [{"member": "NiAl(110)", "rev-vdW-DF2": 0.0, "r²SCAN+rVV10": 0.0, "optB88-vdW": 0.0, "RPBE": 0.0}, {"member": "Ni₂Al₃(10-11)", "rev-vdW-DF2": 0.0, "r²SCAN+rVV10": 0.0, "optB88-vdW": 0.0, "RPBE": 0.0}], "agreement": {"margin": 25.0, "all methods but RPBE": {"on_each_member's_sign": {"agree": 0, "disagree": 0, "too_close_to_tell": 2}, "on_each_pair's_order": {"agree": 0, "disagree": 0, "too_close_to_tell": 1}}, "all methods": {"on_each_member's_sign": {"agree": 0, "disagree": 0, "too_close_to_tell": 2}, "on_each_pair's_order": {"agree": 0, "disagree": 0, "too_close_to_tell": 1}}, "r²SCAN+rVV10 against rev-vdW-DF2": {"on_each_member's_sign": {"agree": 0, "disagree": 0, "too_close_to_tell": 2}, "on_each_pair's_order": {"agree": 0, "disagree": 0, "too_close_to_tell": 1}, "mean_difference": 0.0, "mean_absolute_difference_as_percent_of_the_mean_size": null, "mean_absolute_difference_in_changes_between_members_as_percent_of_their_mean_size": null}, "optB88-vdW against rev-vdW-DF2": {"on_each_member's_sign": {"agree": 0, "disagree": 0, "too_close_to_tell": 2}, "on_each_pair's_order": {"agree": 0, "disagree": 0, "too_close_to_tell": 1}, "mean_difference": 0.0, "mean_absolute_difference_as_percent_of_the_mean_size": null, "mean_absolute_difference_in_changes_between_members_as_percent_of_their_mean_size": null}, "RPBE against rev-vdW-DF2": {"on_each_member's_sign": {"agree": 0, "disagree": 0, "too_close_to_tell": 2}, "on_each_pair's_order": {"agree": 0, "disagree": 0, "too_close_to_tell": 1}, "mean_difference": 0.0, "mean_absolute_difference_as_percent_of_the_mean_size": null, "mean_absolute_difference_in_changes_between_members_as_percent_of_their_mean_size": null}}}]}